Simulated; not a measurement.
{"formula": "CsCaHfF7", "space_group": "Cmcm", "property": "Bader charges", "method": {"name": "r²SCAN, with Bader's analysis of the density", "program": "our DFT code", "known_error": "In our tests on over 100 crystals, our DFT code's and VASP's mean charges of an element differed by 0.01 e in the median, and by about 0.3 e at most, in perchlorates, where our DFT code's match a calculation with all the electrons."}, "notes": ["A Bader charge is not an oxidation state: in a salt it's usually smaller, and in an alloy it also counts how the atoms share the space.", "Our own script averages the atoms' charges, and gives any maximum of the density on a bond between two like atoms of a non-metal or metalloid to those atoms.", "The values leave out spin–orbit coupling.", "The remaining notes are on the crystal's structure and ground state.", "The gap of a halide in r²SCAN is typically 25 to 35% too narrow, by our tests."], "values": {"mean_charges_e": {"Cs": 0.94, "Ca": 1.71, "Hf": 2.92, "F": -0.8}, "mean_basin_volumes_Å3": {"Cs": 34.8, "Ca": 11.5, "Hf": 9.4, "F": 15.8}}, "structure": {"cell": {"a": 6.869, "b": 11.378, "c": 8.607}, "sites": [["Cs", "4a", 0, 0, 0], ["Ca", "4c", 0, 0.3102, 0.25], ["Hf", "4c", 0, 0.692, 0.25], ["F", "4c", 0, 0.5121, 0.25], ["F", "8f", 0, 0.3016, 0.5155], ["F", "8g", 0.1752, 0.8429, 0.25], ["F", "8g", 0.2078, 0.1441, 0.25]], "relaxed_in": "r²SCAN", "starting_structure": "a guess, made by putting other elements into another crystal's structure, and relaxing or resizing it with learned potentials"}, "ground_state": {"method": "r²SCAN", "program": "our DFT code", "energy_above_hull_meV_per_atom": 0, "magnetic_order": "none"}, "run_times": {"this_property": ["Our DFT code, r²SCAN single point with Bader charges (20 atoms, 144 k-points): 15 s on 16 vCPUs (Intel Xeon)."]}}